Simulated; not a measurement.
{"formula": "Ti3Nb2Ge4", "space_group": "Pnma", "property": "plasma frequency and Fermi velocity", "method": {"name": "r²SCAN", "program": "The DFT code and BoltzTraP2 26.3.1", "known_error": "In our tests on 28 metals, its plasma frequencies missed the measured ones by 13% in the median and were mostly too high, most of all in the magnets Fe and FeSn, at 1.7 and 2.6 times the measured."}, "notes": ["BoltzTraP2 interpolated the bands from 3172 irreducible k-points. The sums over the Fermi surface are at 300 K, without spin–orbit coupling. The plasma frequency is Drude's, unscreened. All electrons are taken to have one mean free path λ, which isn't calculated. Correlations that make electrons heavier are left out."], "values": {"plasma_frequency_eV": 1.57, "rms_fermi_velocity_1e5_m_per_s": 2.31, "resistivity_times_mean_free_path_1e-16_ohm_m2": 49.8, "lowest_plasma_frequency_eV": 1.52, "highest_plasma_frequency_eV": 1.63, "resistivity_times_mean_free_path_along_best_axis_1e-16_ohm_m2": 45.6, "resistivity_times_mean_free_path_along_worst_axis_1e-16_ohm_m2": 55.5}, "structure": {"cell": {"a": 6.635, "b": 12.9, "c": 6.736}, "sites": [["Ti", "4c", 0.1712, 0.25, 0.0053], ["Ti", "8d", 0.1554, 0.6244, 0.8329], ["Nb", "8d", 0.0176, 0.0923, 0.6762], ["Ge", "4c", 0.0422, 0.25, 0.3853], ["Ge", "4c", 0.3129, 0.25, 0.6485], ["Ge", "8d", 0.1863, 0.0394, 0.0379]], "relaxed_in": "r²SCAN", "starting_structure": "a guess, made by putting other elements into another crystal's structure, and relaxing or resizing it with learned potentials"}, "ground_state": {"method": "r²SCAN", "program": "dft", "energy_above_hull_meV_per_atom": 0, "magnetic_order": "none"}, "notes_on_the_results": {"notes": ["The plasma frequency is 1.63 eV along c, 1.57 along b and 1.52 along a, with a root mean square of 1.57. On their own k-mesh, these sums have 0.28 states per eV and atom at the Fermi level.", "The resistivity times λ is 45.6 × 10⁻¹⁶ Ω m² along c, 49.3 along b and 55.5 along a, with a harmonic mean of 49.8."]}, "run_times": {"this_property": ["r²SCAN single point with band energies, 16 runs (36 atoms, 72 k-points): from 35 s (bands at 36 k-points) to 8.5 min (bands at 635 k-points) on 16 vCPUs (Intel Xeon), summing to 61 min.", "BoltzTraP2, band interpolation and Boltzmann transport, 5 runs (36 atoms): from 3 s (15 bands, 36 irreducible k-points) to 12 s (17 bands, 1,160 irreducible k-points) on 4 vCPUs (AMD EPYC), summing to 28 s.", "BoltzTraP2, band interpolation and Boltzmann transport (36 atoms, 17 bands, 3,172 irreducible k-points): 34 s on 32 vCPUs (AMD EPYC).", "Together these used 17 vCPU-hours."]}}